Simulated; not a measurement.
{"formula": "BaSr15", "space_group": "P4/mmm", "property": "Bader charges", "method": {"name": "r²SCAN, with Bader's analysis of the density", "program": "our DFT code", "known_error": "In our tests on over 100 crystals, our DFT code's and VASP's mean charges of an element differed by 0.01 e in the median, and by about 0.3 e at most, in perchlorates, where our DFT code's match a calculation with all the electrons."}, "notes": ["Sites are numbered by element in the order of the structure's list, and are given only where an element's atoms differ by 0.05 e or more.", "A Bader charge is not an oxidation state: in a salt it's usually smaller, and in an alloy it also counts how the atoms share the space.", "Our own script averages the atoms' charges, and gives any maximum of the density on a bond between two like atoms of a non-metal or metalloid to those atoms.", "Electrons between the atoms, as in an electride, count as an atom's unless the density has a maximum there."], "caution": "The crystal's structure or ground state is in some doubt; see the notes after the results.", "structure": {"cell": {"a": 6.125, "c": 24.692}, "sites": [["Ba", "1a", 0, 0, 0], ["Sr", "1b", 0, 0, 0.5], ["Sr", "1c", 0.5, 0.5, 0], ["Sr", "1d", 0.5, 0.5, 0.5], ["Sr", "2g", 0, 0, 0.2527], ["Sr", "2h", 0.5, 0.5, 0.2529], ["Sr", "4i", 0, 0.5, 0.1287], ["Sr", "4i", 0, 0.5, 0.3765]], "relaxed_in": "r²SCAN", "starting_structure": "a guess, made by putting other elements into another crystal's structure, and relaxing or resizing it with learned potentials"}, "values": {"mean_charges_e": {"Ba": 0.47, "Sr": -0.03}, "charges_of_unlike_sites_e": {"Sr1": -0.02, "Sr2": -0.06, "Sr3": -0.02, "Sr4": 0.06, "Sr5": -0.08, "Sr6": -0.07, "Sr7": -0.01}, "mean_basin_volumes_Å3": {"Ba": 51.8, "Sr": 58.3}}, "ground_state": {"method": "r²SCAN", "program": "our DFT code", "energy_above_hull_meV_per_atom": 9, "magnetic_order": "ferromagnetic"}, "notes_on_the_results": {"notes": ["The remaining notes are on the crystal's structure and ground state.", "DFT often gives a metal weak moments that the real one lacks, so this one's may not be real."]}, "run_times": {"this_property": ["Our DFT code, r²SCAN single point with Bader charges (16 atoms, 256 k-points, spin-polarised): 27 min on 16 vCPUs (AMD EPYC)."]}}